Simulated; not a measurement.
{"material": "P4₂/mnm RuO₂(100) on R3c BiFeO₃(11-20)", "family": "metals on semiconductors and insulators", "design": {"substrate": "BiFeO3", "film": "RuO2", "fit": 1}, "method": "Our DFT code. r²SCAN+rVV10 with PAW at 480 eV and a dipole correction, on two stoichiometric slabs that meet at one interface, in vacuum. A metal's slab is about 12 Å thick, and another's about 18 to 22 Å, or less in the densest crystals. The learned potential PET-MAD, with D3, thins the strained film, relaxes each slab's far face, and searches the placings of a few stored endings. It moves a magnetic metal, and some other magnets, only as a whole, and those thin as a usual metal does. For up to three pairs of endings, DFT then relaxes up to 6 Å on each side of the interface, with the rest of the film rigid, and the same atoms of each slab alone. The values are those of the pair with the highest work of separation less the cost of its two cuts, which is the potential's less what the bare slabs gain in DFT. Band edges are the unstrained bulk crystals' in HSE06, plus spin–orbit shifts from r²SCAN in VASP where an element is as heavy as Cu (in a magnet, only with Se, Br, Te or I). They are lined up by the atoms' potentials in each slab's middle, and followed to the interface along any field there. Where a metal's carriers enter r²SCAN's own bands, they are read just behind the relaxed atoms. The crystals were relaxed once beforehand in VASP's r²SCAN+rVV10, and PET-MAD ranked their faces.", "check_against_measurements": {"summary": "The barriers were compared with published measurements on 249 pairs, whatever face was measured and with a pair's two barriers related by its measured gap, and were 0.45 eV off for electrons and 0.53 for holes (root mean square), with the largest misses on wide gaps. Their differences between two substrates under one metal beat predicting none, though for electrons only narrowly without the gaps of over 5 eV, but those between two metals on one substrate didn't: they were 0.44 eV off against 0.38, though 70% of those measured at 0.2 eV or more had the right sign. The works were compared with those of 62 pairs, mostly from liquid drops on ceramics or glass and then raised by 28% (the median by which the solid metals' calculated surface energies exceed their liquids' measured surface tensions), and were 0.76 J/m² too high on average, most of all on nitrides, SiC and diamond, and their differences were worse than predicting none (1.04 against 0.54 J/m²). The dipole is unchecked. Where two metals' barriers were calculated to differ by 0.65 eV or more, the measured difference was typically a third of that, so a ranking of metals is the calculation's, and may not hold in real contacts. The 25 electron barriers that were calculated at 0.6 eV or less, with 1.5 eV or more for holes, were 0.5 eV too low on average. About a fifth of the library was added after this comparison: most of its magnets, ordered alloys and semimetals, every crystal of over 24 atoms, and those with Pr, Nd or a noble gas. Eleven electron barriers with those metals, seven of them Cr's, were then 0.77 eV off, or 0.43 without Cr on BN, which was 2.2 eV too low. Three more were stopped unfinished.", "properties": {"electron barrier": {"bar": "missed, with an error in a change of substrate of 0.63 eV, against a bar of 0.40 and 1.31 for predicting no change", "least_change_taken_as_resolved": "0.65 eV"}, "hole barrier": {"bar": "missed, with an error in a change of substrate of 0.80 eV, against a bar of 0.40 and 1.71 for predicting no change", "least_change_taken_as_resolved": "0.8 eV"}}, "failed": {"a barrier's change between two metals on one substrate": "an error of 0.44 eV, against a bar of 0.40 and 0.38 for predicting no change", "work of separation": "an error in a change of 1.04 J/m², against a bar of 0.45 and 0.54 for predicting no change"}}, "known_limit": "Against measurements of liquid metals on crystals with a gap, this method's works of separation did worse than predicting no change. They are those of ideal, clean faces, and can be many times the measured ones, above all on diamond, SiC and nitrides. Our DFT code often warns that a k-mesh, which is shifted off Γ, lacks the crystal's symmetry. For 107 bulk crystals with that warning, the HSE06 gaps were within 0.1 eV of VASP's. Its effect on the slabs is untested.", "no_result": "The electrons did not reach self-consistency.", "run_times": ["structure search with the learned potential PET-MAD and D3 (124 atoms): 533 s on 16 vCPUs (AMD EPYC).", "r²SCAN+rVV10 potentials and edges of a bulk crystal in our DFT code (10 atoms): 40 s on 16 vCPUs (AMD EPYC).", "HSE06 band edges of a bulk crystal in our DFT code (10 atoms): 28 s on 16 vCPUs (AMD EPYC).", "r²SCAN+rVV10 relaxation of a slab in our DFT code, with no result, 2 runs: 6,073 to 6,718 s each on 16 vCPUs (AMD EPYC).", "r²SCAN+rVV10 relaxation of a slab in our DFT code, 5 runs (54 to 124 atoms): 48 to 2,625 s each on 16 vCPUs (AMD EPYC, Intel Xeon)."]}